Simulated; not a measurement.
{"series": "Wet etching by HF with acetic acid, with 3 further water molecules: Si(SiH₃)–SiH₃, with OH or F on the centre", "what_changes": "the number of F groups on the centre", "about": "These values are gathered from the members' own records, and the series may have further members that aren't given here. A pair of members is compared in the methods that have both. The methods disagree on it if two put it in opposite orders, each by more than any stated margin, and it's otherwise too close to tell if one is within that margin. Signs are counted likewise. A percentage is null where the mean size is within the margin. Agreement between methods doesn't show that they're right.", "quantities": [{"quantity": "the free-energy barrier at 25 °C, in kJ/mol, as the largest rise from the separate reactants, their complex or an intermediate", "methods_and_checks": ["Each cluster is a free molecule, whose name gives the bond that breaks after a dash, or as atoms 1 and 2 of its SMILES, and one step's rate isn't a film's etch rate. The functionals' values are def2-TZVPD single points by PySCF 2.15.1, in SMD water unless another continuum is named, on B3LYP-D4's structures, which a learned potential proposed, and with B3LYP-D4's vibrations. Any CCSD(T) is Psi4 1.11's DLPNO, with MP2's correction to the basis limit and ωB97M-V's solvation. The separate reactants are the cluster alone, and the etchant with its waters, each at 1 mol/L but for water, which is pure. Every method's barrier is along the path whose top is the lowest found by ωB97M-V, though it may start from a minimum beside that path, and every method's highest free energy is on that same path, which needn't be the lowest by the other methods. These calculations missed their check against measurements. ωB97M-V's barriers are 13 kJ/mol (17%) off on average for molecules in water, and order 49 of 53 clearly different pairs rightly, but its differences are about as far off as the measured ones are large. Against films' etch rates it's 27 kJ/mol (30%) off for Si, Ge and their compounds, and 44 (54%) too low for metals' oxides. It orders only 24 of 35 clear pairs of films rightly, and wrongly makes nitride faster than silica in dilute HF, and Ge slower than Si in H₂O₂.", "The etchant's parts start together, and the cost of bringing them together from a dilute bath is left out."], "members": [{"member": "Si(SiH₃)(OH)₂–SiH₃", "note": "Associative. Its zero leaves out the coming together of C₂H₄O₂ and HF from a dilute bath, whose free energy is +5 kJ/mol by ωB97M-V at 1 mol/L, from three waters round each.", "ωB97M-V": 66.8, "PBE0-D3(BJ)": 68.0, "r²SCAN-D4": 61.8, "LC-ωPBE-D3(BJ)": 82.0, "ωB97M-V in C-PCM": 80.4}, {"member": "Si(SiH₃)F₂–SiH₃", "note": "Associative. Its zero leaves out the coming together of C₂H₄O₂ and HF from a dilute bath, whose free energy is +5 kJ/mol by ωB97M-V at 1 mol/L, from three waters round each. Its record lists a doubt.", "ωB97M-V": 73.0, "PBE0-D3(BJ)": 79.5, "r²SCAN-D4": 69.9, "LC-ωPBE-D3(BJ)": 90.2, "ωB97M-V in C-PCM": 92.9}], "agreement": {"margin": 4.0, "all methods": {"on_each_member's_sign": {"agree": 2, "disagree": 0}, "on_each_pair's_order": {"agree": 1, "disagree": 0}}, "PBE0-D3(BJ) against ωB97M-V": {"on_each_member's_sign": {"agree": 2, "disagree": 0}, "on_each_pair's_order": {"agree": 1, "disagree": 0}, "mean_difference": 3.85, "mean_absolute_difference_as_percent_of_the_mean_size": 5.5, "mean_absolute_difference_in_changes_between_members_as_percent_of_their_mean_size": 85.5}, "r²SCAN-D4 against ωB97M-V": {"on_each_member's_sign": {"agree": 2, "disagree": 0}, "on_each_pair's_order": {"agree": 1, "disagree": 0}, "mean_difference": -4.05, "mean_absolute_difference_as_percent_of_the_mean_size": 5.8, "mean_absolute_difference_in_changes_between_members_as_percent_of_their_mean_size": 30.6}, "LC-ωPBE-D3(BJ) against ωB97M-V": {"on_each_member's_sign": {"agree": 2, "disagree": 0}, "on_each_pair's_order": {"agree": 1, "disagree": 0}, "mean_difference": 16.2, "mean_absolute_difference_as_percent_of_the_mean_size": 23.2, "mean_absolute_difference_in_changes_between_members_as_percent_of_their_mean_size": 32.3}, "ωB97M-V in C-PCM against ωB97M-V": {"on_each_member's_sign": {"agree": 2, "disagree": 0}, "on_each_pair's_order": {"agree": 1, "disagree": 0}, "mean_difference": 16.8, "mean_absolute_difference_as_percent_of_the_mean_size": 24.0, "mean_absolute_difference_in_changes_between_members_as_percent_of_their_mean_size": 101.6}}}, {"quantity": "the path's highest free energy above the separate reactants at 25 °C, in kJ/mol", "methods_and_checks": ["Each cluster is a free molecule, whose name gives the bond that breaks after a dash, or as atoms 1 and 2 of its SMILES, and one step's rate isn't a film's etch rate. The functionals' values are def2-TZVPD single points by PySCF 2.15.1, in SMD water unless another continuum is named, on B3LYP-D4's structures, which a learned potential proposed, and with B3LYP-D4's vibrations. Any CCSD(T) is Psi4 1.11's DLPNO, with MP2's correction to the basis limit and ωB97M-V's solvation. The separate reactants are the cluster alone, and the etchant with its waters, each at 1 mol/L but for water, which is pure. Every method's barrier is along the path whose top is the lowest found by ωB97M-V, though it may start from a minimum beside that path, and every method's highest free energy is on that same path, which needn't be the lowest by the other methods. These calculations missed their check against measurements. ωB97M-V's barriers are 13 kJ/mol (17%) off on average for molecules in water, and order 49 of 53 clearly different pairs rightly, but its differences are about as far off as the measured ones are large. Against films' etch rates it's 27 kJ/mol (30%) off for Si, Ge and their compounds, and 44 (54%) too low for metals' oxides. It orders only 24 of 35 clear pairs of films rightly, and wrongly makes nitride faster than silica in dilute HF, and Ge slower than Si in H₂O₂.", "The etchant's parts start together, and the cost of bringing them together from a dilute bath is left out."], "members": [{"member": "Si(SiH₃)(OH)₂–SiH₃", "ωB97M-V": 66.8, "PBE0-D3(BJ)": 68.0, "r²SCAN-D4": 61.8, "LC-ωPBE-D3(BJ)": 82.0, "ωB97M-V in C-PCM": 80.4}, {"member": "Si(SiH₃)F₂–SiH₃", "ωB97M-V": 73.0, "PBE0-D3(BJ)": 79.5, "r²SCAN-D4": 69.9, "LC-ωPBE-D3(BJ)": 90.2, "ωB97M-V in C-PCM": 92.9}], "agreement": {"margin": 4.0, "all methods": {"on_each_member's_sign": {"agree": 2, "disagree": 0}, "on_each_pair's_order": {"agree": 1, "disagree": 0}}, "PBE0-D3(BJ) against ωB97M-V": {"on_each_member's_sign": {"agree": 2, "disagree": 0}, "on_each_pair's_order": {"agree": 1, "disagree": 0}, "mean_difference": 3.85, "mean_absolute_difference_as_percent_of_the_mean_size": 5.5, "mean_absolute_difference_in_changes_between_members_as_percent_of_their_mean_size": 85.5}, "r²SCAN-D4 against ωB97M-V": {"on_each_member's_sign": {"agree": 2, "disagree": 0}, "on_each_pair's_order": {"agree": 1, "disagree": 0}, "mean_difference": -4.05, "mean_absolute_difference_as_percent_of_the_mean_size": 5.8, "mean_absolute_difference_in_changes_between_members_as_percent_of_their_mean_size": 30.6}, "LC-ωPBE-D3(BJ) against ωB97M-V": {"on_each_member's_sign": {"agree": 2, "disagree": 0}, "on_each_pair's_order": {"agree": 1, "disagree": 0}, "mean_difference": 16.2, "mean_absolute_difference_as_percent_of_the_mean_size": 23.2, "mean_absolute_difference_in_changes_between_members_as_percent_of_their_mean_size": 32.3}, "ωB97M-V in C-PCM against ωB97M-V": {"on_each_member's_sign": {"agree": 2, "disagree": 0}, "on_each_pair's_order": {"agree": 1, "disagree": 0}, "mean_difference": 16.8, "mean_absolute_difference_as_percent_of_the_mean_size": 24.0, "mean_absolute_difference_in_changes_between_members_as_percent_of_their_mean_size": 101.6}}}]}